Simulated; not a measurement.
{"formula": "Cu4PbP10", "space_group": "R3m", "property": "elastic stiffness", "method": {"name": "r²SCAN, from the stresses under strains of about 1% with the atoms relaxed, at 0 K", "program": "dft", "known_error": "In our tests of r²SCAN on semiconductors and insulators without moments, the bulk modulus was typically 6% from the measured one (167 crystals), and the shear modulus 4%, mostly too high (57)."}, "notes": ["The constants are the independent ones, in Voigt's notation, with x along a and y in the plane of a and b.", "The first three moduli are a polycrystal's, as Hill's means of Reuss's and Voigt's bounds, and they give the sound speeds and the Debye temperature. The hydrostatic bulk modulus is a single crystal's, in the limit of zero pressure. The minimum conductivity is Cahill's estimate of what vibrations alone would carry in the same solid fully disordered, at high temperature, and isn't the crystal's.", "An elastically stable crystal can still have unstable vibrations.", "The values leave out spin–orbit coupling."], "values": {"bulk_modulus_GPa": 78.6, "shear_modulus_GPa": 54.6, "young_modulus_GPa": 133, "poisson_ratio": 0.22, "elastically_stable": true, "elastic_constants_GPa": {"C11": 150, "C12": 38.9, "C13": 35.9, "C33": 188, "C44": 53.5, "C14": 18.7}, "density_g_per_cm3": 4.6, "hydrostatic_bulk_modulus_GPa": 78.2, "bulk_modulus_bounds_GPa": [78.2, 78.9], "shear_modulus_bounds_GPa": [51.4, 57.7], "universal_anisotropy_index": 0.63, "bulk_over_shear_modulus": 1.44, "young_moduli_along_x_y_z_GPa": [126, 126, 175], "linear_compressibilities_along_x_y_z_per_TPa": [4.61, 4.61, 3.55], "longitudinal_sound_speed_km_per_s": 5.74, "transverse_sound_speed_km_per_s": 3.44, "mean_sound_speed_km_per_s": 3.81, "debye_temperature_K": 428, "minimum_lattice_thermal_conductivity_W_per_m_K": 1.0}, "structure": {"cell": {"a": 7.345, "c": 17.881}, "sites": [["Cu", "3a", 0, 0, 0], ["Cu", "9b", 0.1466, 0.8534, 0.2115], ["Pb", "3a", 0, 0, 0.4371], ["P", "3a", 0, 0, 0.8729], ["P", "9b", 0.1615, 0.8385, 0.8307], ["P", "9b", 0.1638, 0.8362, 0.7082], ["P", "9b", 0.171, 0.829, 0.3343]], "relaxed_in": "r²SCAN", "starting_structure": "a guess, made by putting other elements into another crystal's structure, and relaxing or resizing it with learned potentials"}, "ground_state": {"method": "r²SCAN", "program": "dft", "energy_above_hull_meV_per_atom": 0, "magnetic_order": "none"}, "notes_on_the_results": {"notes": ["The remaining notes are on the crystal's structure and ground state.", "At its size, the gap in r²SCAN is typically 20 to 40% too narrow, by our tests, and can be under half the real one."]}, "run_times": {"this_property": ["r²SCAN relaxation in a fixed cell for the elastic constants, 5 runs (15 atoms, 6×6×6 k-mesh): from 26 s (4 steps) to 85 s (5 steps) on 16 vCPUs (Intel Xeon), summing to 4.2 min."]}}